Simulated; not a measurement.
{"formula": "GdCmZr2O7", "space_group": "Imma", "property": "Bader charges", "method": {"name": "r²SCAN, with Bader's analysis of the density", "program": "our DFT code", "known_error": "In our tests on over 100 crystals, our DFT code's and VASP's mean charges of an element differed by 0.01 e in the median, and by about 0.3 e at most, in perchlorates, where our DFT code's match a calculation with all the electrons."}, "notes": ["A Bader charge is not an oxidation state: in a salt it's usually smaller, and in an alloy it also counts how the atoms share the space.", "Our own script averages the atoms' charges, and gives any maximum of the density on a bond between two like atoms of a non-metal or metalloid to those atoms.", "The values leave out spin–orbit coupling.", "The remaining notes are on the crystal's structure and ground state.", "Nearly all the compounds of Cm from which the hull is built are copies of like elements' compounds, so a missing competing phase is likelier than usual.", "The gap in r²SCAN is typically 20 to 30% too narrow, by our tests.", "With spin–orbit coupling a gap in r²SCAN is usually too narrow, so it needn't be nearer the real one than the gap without.", "r²SCAN can choose the wrong magnetic order, or give one to a crystal that really has none."], "values": {"mean_charges_e": {"Gd": 2.21, "Cm": 2.16, "Zr": 2.68, "O": -1.39}, "mean_basin_volumes_Å3": {"Gd": 14.7, "Cm": 17.0, "Zr": 10.1, "O": 14.0}}, "structure": {"cell": {"a": 7.51, "b": 7.514, "c": 10.627}, "sites": [["Gd", "4a", 0, 0, 0], ["Cm", "4c", 0.25, 0.25, 0.25], ["Zr", "4b", 0, 0, 0.5], ["Zr", "4d", 0.25, 0.25, 0.75], ["O", "4e", 0, 0.25, 0.1207], ["O", "4e", 0, 0.25, 0.4135], ["O", "4e", 0, 0.25, 0.8361], ["O", "16j", 0.2121, 0.0392, 0.6244]], "relaxed_in": "r²SCAN", "starting_structure": "a guess, made by putting other elements into another crystal's structure, with its cell estimated from like compounds, by learned potentials and a fit to DFT's volumes"}, "ground_state": {"method": "r²SCAN", "program": "our DFT code", "energy_above_hull_meV_per_atom": 10, "magnetic_order": "antiferromagnetic"}, "run_times": {"this_property": ["Our DFT code, r²SCAN single point with Bader charges (22 atoms, 5×5×5 k-mesh, spin-polarised): 88 s on 16 vCPUs (Intel Xeon)."]}}